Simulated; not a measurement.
{"reaction": "HfF4 + AlCl3 → HfClF3 + AlCl2F", "what": "Exchange of ligands in the gas: F on Hf changes places with Cl on the Al of AlCl3.", "about": "One reaction of two uncharged molecules in the gas. The first is a precursor for atomic layer or chemical vapour deposition, a fragment of one or the product of its earlier exchanges, and the other a co-reactant, etchant, by-product or radical that it may meet. Such reactions run where doses overlap, and are only analogues of those on a surface. The reaction was listed by rule, so the same pair may react faster in another way, and its molecules may never have been made. Each is taken as a monomer, though some, such as BH3 and many of Al's, dimerise. Formulas show which atoms are joined, and no multiple bonds.", "method": {"program": "PySCF 2.15.1, in Gaussian basis sets with density fitting. Elements beyond Kr have scalar-relativistic core potentials, and lighter ones no relativity.", "search": "The learned potential OrbMol-v2 searched each molecule's shapes, conformers and spins. It sought the path from random guesses with the bonds half made, and by drawing the free molecules together, and followed each saddle down on both sides. Isomers of one complex are taken to interconvert freely.", "structures": "The lowest few forms of each molecule and the lowest path's saddles were relaxed in ωB97X-D3(BJ), in def2-TZVP with def2-SVP on C and H. So were that path's intermediates, and the reactants' complex and the deepest one where the potential binds them by over 34 kJ/mol, in one whole spin. That functional also gave the harmonic vibrations (by finite differences), the dipoles, the Mayer bond orders and the Hirshfeld charges, whose free atoms are spherical, spin-restricted Hartree–Fock ones.", "energies": "Single points on those structures in def2-TZVPD, with no counterpoise correction. ωB97M-V is the main method, and each molecule has the spin that is lowest in it. Open shells are unrestricted, and so is a singlet saddle, pair's complex or molecule with a partly filled d shell, where ωB97X-D3(BJ) finds that lower. Those states were tested for stability only in that functional, from which the others start. The d⁰ molecules of Cr, Ru and Os were tested too, unless a doubt says otherwise, but are taken as open shells only where all four functionals prefer that by 8 kJ/mol or more, since exact exchange favours it. Other singlet molecules are restricted and untested. r²SCAN has no exact exchange, and usually puts barriers too low. Spin–orbit coupling is left out, but for the levels of free O, OH and halogen atoms, which are from separate first-order PBE0 runs in our DFT code.", "CCSD(T)": "On restricted Hartree–Fock orbitals with a frozen core, in def2-TZVPP, plus MP2's change on going to def2-QZVPP. It isn't extrapolated to a complete basis. Transition metals' outer s and p shells, and the d shells of Ga to Br and In to I, are correlated in these valence bases with no counterpoise correction, which overbinds their saddles and complexes (by up to 26 kJ/mol, or 39%, in a few tests in MP2).", "thermal_terms": "Ideal gases at 1 bar, of rigid rotors with unscaled harmonic vibrations, each in one conformer. The entropy of modes under about 100 cm⁻¹ is damped by Grimme's formula. All the methods share these terms.", "rates": "Transition-state theory from the free reactants over each saddle, with Eckart's tunnelling. That is in series with their meeting, as hard spheres 5 Å across, and with the products' parting, by detailed balance with such a meeting (or for a single product, with its falling apart at kT/h). They're forward rates, in the limit of high pressure, with any complex in a steady state. An error of 10 kJ/mol changes one eightfold at 300 °C. The shared entropies' error can be tenfold too, and isn't in the spread."}, "known_errors": ["Against measurements on small molecules, ωB97M-V missed three of our five marks. Its reaction enthalpies are off by 7 kJ/mol on average (8%) in 27 cases with no transition metal, which passed, and by 20 (24%) in 14 with one, which missed. Its 16 rates of abstraction are off threefold on average, which passed. Its 12 other rates are off twentyfold, and their changes between like cases by 106%, which missed. The worst are its only two of transition metals: Ti(NMe2)4 with NH3 is ten million times too slow, for no known reason, and Fe(CO)4 with H2, which changes spin, 20,000 times too fast. Its 20 activation energies are off by 7 kJ/mol (42%), which missed. In that order CCSD(T), which lacks that Ti case, is off by 6%, 16%, elevenfold, eightfold and 21%. Four more cases have no calculated rate. Nearly all the rates are of silanes and germanes, and none is of Mo, W, Ru, Rh or Ir, nor of an exchange between centres, a silylation, an addition to an oxo or a transfer of O.", "In 47 random cases with a rate, most of them small, a separate search from other random starts gave one over ten times higher in 1 (2%), by 300,000 times, and over ten times lower in 2.", "DFT refines only the potential's lowest saddle for a stage, unless that fails. "], "molecules": {"HfF4": {"spin": "singlet", "reacting_bonds": ["Hf–F 1.90 Å, order 0.98"], "charges_e": ["Hf +1.07"], "dipole_D": 0.01, "symmetry_number": 12}, "AlCl3": {"spin": "singlet", "reacting_bonds": ["Al–Cl 2.07 Å, order 1.27"], "charges_e": ["Al +0.54"], "dipole_D": 0.0, "symmetry_number": 6}, "HfClF3": {"spin": "singlet", "reacting_bonds": ["Hf–Cl 2.34 Å, order 1.08"], "charges_e": ["Hf +0.96"], "dipole_D": 0.05, "symmetry_number": 3}, "AlCl2F": {"spin": "singlet", "reacting_bonds": ["Al–F 1.64 Å, order 1.15"], "charges_e": ["Al +0.64"], "dipole_D": 0.42, "symmetry_number": 2}}, "reaction_enthalpy_at_298_K_kJ_mol": {"ωB97M-V": -1.9, "PW6B95-D3(BJ)": -2.9, "PBE0-D3(BJ)": -0.7, "r²SCAN-D4": -2.4, "CCSD(T)": -5.4, "range": "4.7 kJ/mol, of values near zero", "signs": "too near zero to tell"}, "of_which_zero_point_kJ_mol": 0.5, "reaction_entropy_at_298_K_J_mol_K": 20.1, "ωB97M-V_reaction_free_energy_at_1_bar_kJ_mol": {"100 °C": -9.3, "200 °C": -11.2, "300 °C": -13.1, "400 °C": -15.0}, "paths": [{"whole_spin": "singlet", "tries": 64, "path": "The lowest found. A lower one may exist.", "stages": [{"no_barrier": "On the potential the free reactants can fall together into an intermediate with both the old and the new bonds with no barrier. ωB97X-D3(BJ) single points at 23 places on that approach, from +0 to -162 kJ/mol over those molecules in their lowest spins, show none over 4 kJ/mol, though one between two of them wouldn't show, and that functional and basis tend to bind more than ωB97M-V does."}, {"no_barrier": "On the potential the free products can fall together into an intermediate with both the old and the new bonds with no barrier. ωB97X-D3(BJ) single points at 21 places on that approach, from +0 to -154 kJ/mol over those molecules in their lowest spins, show none over 4 kJ/mol, though one between two of them wouldn't show, and that functional and basis tend to bind more than ωB97M-V does."}], "lowest_complexes_found": [{"what": "the products' complex", "enthalpy_over_the_free_reactants_at_298_K_kJ_mol": {"ωB97M-V": -152.3, "PW6B95-D3(BJ)": -151.9, "PBE0-D3(BJ)": -143.9, "r²SCAN-D4": -155.1, "range": "11.2 kJ/mol, 7% of their mean size", "signs": "agree"}, "entropy_at_298_K_J_mol_K": -151.2, "parting": ["Hf–F 2.15 Å, order 0.42", "Al–Cl 4.37 Å, order 0.00"], "forming": ["Hf–Cl 2.32 Å, order 1.18", "Al–F 1.78 Å, order 0.67"], "other_bonds_between_the_two": ["F–Al 1.78 Å, order 0.66"], "charge_on_the_first_reactants_atoms_e": 0.03}, {"what": "an intermediate with both the old and the new bonds", "enthalpy_over_the_free_reactants_at_298_K_kJ_mol": {"ωB97M-V": -131.6, "PW6B95-D3(BJ)": -130.6, "PBE0-D3(BJ)": -126.4, "r²SCAN-D4": -133.2, "range": "6.8 kJ/mol, 5% of their mean size", "signs": "agree"}, "entropy_at_298_K_J_mol_K": -151.7, "parting": ["Hf–F 2.16 Å, order 0.39", "Al–Cl 2.26 Å, order 0.69"], "forming": ["Hf–Cl 2.55 Å, order 0.57", "Al–F 1.76 Å, order 0.69"], "charge_on_the_first_reactants_atoms_e": -0.01}]}], "rates": {"no_saddle": "The methods enter only by the reaction's free energy, so their agreement says nothing of the rate's error.", "°C": [100, 200, 300, 400], "log10_rate_constant_cm3_per_molecule_and_s": {"ωB97M-V": [-9.6, -9.6, -9.6, -9.5], "PW6B95-D3(BJ)": [-9.6, -9.6, -9.6, -9.5], "PBE0-D3(BJ)": [-9.7, -9.6, -9.6, -9.5], "r²SCAN-D4": [-9.6, -9.6, -9.6, -9.5], "CCSD(T)": [-9.6, -9.6, -9.5, -9.5], "range": [0.1, 0.0, 0.1, 0.0]}, "ωB97M-V_log10_chance_per_collision": [0.0, 0.0, 0.0, 0.0], "ωB97M-V_limited_at_300_°C_by": "the reactants' meeting, so this is only a ceiling, and the need to line up can make the real rate far lower"}, "doubts": ["Some of these results are doubtful; see the notes after them."], "notes_on_the_results": {"doubts": ["At 100 °C and 1 bar a complex's free energy in ωB97M-V is 85 kJ/mol under both the free reactants' and the products'. So once collisions have cooled it the pair can be held there, and the products may come far more slowly than this rate, which counts only free reactants."]}, "run_times": ["search over shapes, conformers and spins, with the learned potential OrbMol-v2, 4 runs (4 to 5 atoms): 13 to 16 s each on 4 vCPUs (AMD EPYC, Intel Xeon).", "ωB97X-D3(BJ) relaxations and vibrations, and single points in four functionals, in PySCF, 2 runs (5 atoms): 80 to 116 s each on 8 vCPUs (AMD EPYC).", "ωB97X-D3(BJ) relaxations and vibrations, and single points in four functionals, in PySCF, 2 runs (4 atoms): 68 to 91 s each on 4 vCPUs (AMD EPYC).", "search for a reaction's path, with the learned potential OrbMol-v2 (9 atoms): 147 s on 16 vCPUs (Intel Xeon).", "ωB97X-D3(BJ) single points along a path, in PySCF, 2 runs (9 atoms): 260 to 277 s each on 16 vCPUs (AMD EPYC, Intel Xeon).", "ωB97X-D3(BJ) relaxation of a complex, its vibrations, and single points in four functionals, in PySCF, 2 runs (9 atoms): 589 to 728 s each on 16 vCPUs (AMD EPYC, Intel Xeon).", "CCSD(T) in a triple-zeta basis, and MP2 in that and a quadruple-zeta one, in PySCF, 2 runs (5 atoms): 209 to 261 s each on 8 vCPUs (AMD EPYC).", "CCSD(T) in a triple-zeta basis, and MP2 in that and a quadruple-zeta one, in PySCF, 2 runs (4 atoms): 62 to 81 s each on 4 vCPUs (AMD EPYC)."]}